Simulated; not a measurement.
{"material": "I4/mmm Ba₃In₂O₆(001) on P6₃/mmc GaS(0001)", "family": "junctions of semiconductors and insulators", "design": {"substrate": "GaS", "film": "Ba3In2O6", "fit": 1}, "method": "One abrupt interface between two stoichiometric slabs in vacuum, at 0 K, with the film strained to the substrate. Indices are on the axes of each space group's standard setting. Each crystal was relaxed beforehand in r²SCAN+rVV10 in VASP. The learned potential PET-MAD ranked its faces and endings, and with D3 chose the arrangement, and but for magnetic metals and some other magnets set the film's thinning and inner displacements and each slab's far face, which DFT holds as they are. r²SCAN+rVV10 in our DFT code (PAW, 480 eV, dipole correction) relaxed up to 6 Å on each side of the interface, and the same atoms of each slab alone, for up to three pairs of endings. The values are those of the pair with the highest work of separation less the cost of its two cuts, which is the potential's less what the bare slabs gain in DFT. Band edges are those of the unstrained bulk crystals in HSE06, plus any spin–orbit shift from r²SCAN in VASP, lined up by the atoms' potentials in each slab's middle, and followed to the interface along any field there.", "check_against_measurements": {"summary": "The valence offsets were compared with published measurements on 103 pairs, whatever face was measured, and the conduction offsets on 40, many of them derived from measured gaps. They were 0.91 and 0.93 eV off (root mean square). Half of the valence offsets were within 0.38 eV, but 19 missed by over 1 eV, and the worst by 3.9 eV. Sorted afterwards, those with a face that is said to be made neutral by a partly filled plane, or with a warning of a field, did no better than predicting no change, and those with a gap of over 6 eV were about 1.2 eV off. The work and the dipole are unchecked. About a fifth of the library was added after this comparison: most of its magnets, ordered alloys and semimetals, every crystal of over 24 atoms, and those with Pr, Nd or a noble gas.", "properties": {"valence offset": {"bar": "missed, with a mean error in a change of 0.92 eV, against a bar of 0.35 and 1.76 for predicting no change", "least_change_taken_as_resolved": "0.95 eV"}, "conduction offset": {"bar": "missed, with a mean error in a change of 0.70 eV, against a bar of 0.35 and 1.42 for predicting no change", "least_change_taken_as_resolved": "0.95 eV"}}}, "known_limit": "Our DFT code often warns that a k-mesh, which is shifted off Γ, lacks the crystal's symmetry. For 107 bulk crystals with that warning, the HSE06 gaps were within 0.1 eV of VASP's. Its effect on the slabs is untested.", "warnings": ["Nothing tests how far the two crystals would react in time, or whether this interface could be grown. Other faces, endings or oxygen contents can give very different values."], "substrate": {"formula": "GaS", "space_group": "P6_3/mmc", "lattice_lengths_A": [3.578, 3.578, 15.471], "face": "(0001)", "cells_in_the_ending": 1, "outer_planes_before_relaxing": "S, Ga at 1.1 Å", "on_the_relaxed_bare_face": "each element's outermost atom lies at a depth of 0.0 Å for S and 1.1 Å for Ga", "hse06_gap_eV": 2.28, "r2scan_rvv10_gap_without_spin_orbit_coupling_eV": 1.82, "spin_orbit_coupling_included": true, "bare_ionisation_energy_eV": 6.06, "bare_electron_affinity_eV": 3.79}, "film": {"formula": "Ba3In2O6", "space_group": "I4/mmm", "lattice_lengths_A": [4.193, 4.193, 21.545], "face": "(001)", "cells_in_the_ending": 1, "outer_planes_before_relaxing": "O, Ba at 0.3 Å, In at 2.1 Å, O₂ at 2.5 Å", "on_the_relaxed_bare_face": "each element's outermost atom lies at a depth of 0.0 Å for O, 0.3 Å for Ba and 2.0 Å for In", "note": "The lattice lengths are the unstrained crystal's, and the bare levels the strained film's.", "hse06_gap_eV": 2.12, "r2scan_rvv10_gap_without_spin_orbit_coupling_eV": 1.33, "spin_orbit_coupling_included": true, "bare_ionisation_energy_eV": 5.1, "bare_electron_affinity_eV": 2.98}, "fit": "3 cells of Ba₃In₂O₆(001) on 5 of GaS(0001), with [1-10] along [1-100], in 55.4 Å² and 159 atoms; the film is strained by +4.5% and +0.6% in the plane and −1.7% along its normal", "values": {"valence_offset_eV": 0.76, "conduction_offset_eV": 0.6, "work_of_separation_J_per_m2": 0.34, "shortest_distance_across_A": 3.3, "interface_dipole_eV": -0.2, "alignment": "staggered (type II), with the lower conduction edge in GaS and the higher valence edge in Ba₃In₂O₆"}, "standard_errors": {}, "definitions": {"valence_offset_eV": "The film's valence edge less the substrate's.", "conduction_offset_eV": "The film's conduction edge less the substrate's.", "work_of_separation_J_per_m2": "The energy to part the interface into two relaxed slabs, with the film still strained.", "shortest_distance_across_A": "The shortest distance between an atom of the substrate and one of the film.", "interface_dipole_eV": "How far joining raises the film's levels against the substrate's, from where a common vacuum level puts them."}, "search": ["the learned potential PET-MAD, with D3's dispersion, relaxed 32 placings, and has a work of separation of 0.40 J/m² for this one", "GaS ends, before relaxing and in one cell of its face, in S, Ga at 1.1 Å", "Ba₃In₂O₆ ends, before relaxing and in one cell of its face, in O, Ba at 0.3 Å, In at 2.1 Å, O₂ at 2.5 Å"], "other_endings": [], "bonding": "shortest distance across 3.30 Å (O–S, the film's atom first); contacts within 1.17 times their covalent radii and 0.7 Å of both atoms' shortest: Ba–S 9.0 per nm² at 3.51–3.72 Å", "structure": {"cell_A": [[0.0, 6.198, 0.0], [-8.946, -3.099, 0.0], [0.0, 0.0, 67.2]], "symbols": "S Ga Ga S S Ga Ga S S Ga Ga S S Ga Ga S S Ga Ga S S Ga Ga S S Ga Ga S S Ga Ga S S Ga Ga S S Ga Ga S S Ga Ga S S Ga Ga S S Ga Ga S S Ga Ga S S Ga Ga S O Ba In O O Ba O O In Ba O O Ba In O O Ba O O In Ba O O Ba In O O Ba O O In Ba O O Ba In O O Ba O O In Ba O O Ba In O O Ba O O In Ba O O Ba In O O Ba O O In Ba O O Ba In O O Ba O O In Ba O O Ba In O O Ba O O In Ba O O Ba In O O Ba O O In Ba O", "substrate_atoms": 60, "positions_from_the_learned_potential_A": [[-7.16, 2.07, 7.35], [-5.37, 1.04, 8.43], [-5.37, 1.03, 10.87], [-7.16, 2.07, 11.95], [-5.37, 1.03, 15.1], [-7.16, 2.07, 16.17], [-7.16, 2.07, 18.61], [-5.37, 1.03, 19.68], [-7.16, 2.07, 22.84], [-5.37, 1.03, 23.92], [-5.37, 1.02, 26.37], [-7.16, 2.05, 27.45], [-3.58, 2.07, 7.35], [-1.79, 1.04, 8.43], [-1.79, 1.03, 10.87], [-3.58, 2.07, 11.95], [-1.79, 1.03, 15.1], [-3.58, 2.07, 16.17], [-3.58, 2.07, 18.61], [-1.79, 1.03, 19.68], [-3.58, 2.07, 22.84], [-1.79, 1.04, 23.9], [-1.79, 1.04, 26.33], [-3.58, 2.06, 27.43], [-5.37, -1.03, 7.35], [-3.58, 4.13, 8.43], [-3.58, 4.13, 10.87], [-5.37, -1.03, 11.95], [-3.58, 4.13, 15.1], [-5.37, -1.03, 16.17], [-5.37, -1.03, 18.61], [-3.58, 4.13, 19.68], [-5.37, -1.03, 22.84], [-3.58, 4.13, 23.91], [-3.57, 4.12, 26.36], [-5.36, -1.05, 27.45], [-8.95, -1.03, 7.35], [-7.16, -2.06, 8.43], [-7.15, -2.07, 10.87], [-8.95, -1.03, 11.95], [-7.16, -2.07, 15.1], [-8.95, -1.03, 16.17], [-8.95, -1.03, 18.61], [-7.16, -2.07, 19.68], [-8.95, -1.03, 22.84], [-7.15, -2.07, 23.92], [-7.15, -2.08, 26.36], [-8.94, -1.03, 27.41], [-1.79, 5.17, 7.35], [-0.0, 4.13, 8.43], [-8.94, 1.03, 10.87], [-1.79, 5.16, 11.95], [0.0, 4.13, 15.1], [-1.79, 5.16, 16.17], [-1.79, 5.16, 18.61], [0.0, 4.13, 19.68], [-1.79, 5.16, 22.84], [-8.95, 1.04, 23.9], [-8.94, 1.03, 26.34], [-1.79, 5.17, 27.43], [-8.1, -2.67, 59.85], [-8.09, 0.43, 59.51], [-8.09, -2.67, 57.81], [-0.64, 5.08, 57.44], [-6.61, 1.97, 57.44], [-8.1, 0.43, 55.65], [-0.64, 5.07, 53.86], [-6.61, 1.98, 53.86], [-8.1, -2.67, 53.5], [-8.1, 0.43, 51.79], [-8.1, -2.68, 51.43], [-8.1, 0.42, 49.27], [-8.1, -2.67, 48.92], [-8.1, 0.43, 47.2], [-6.61, 1.97, 46.84], [-0.64, 5.07, 46.84], [-8.1, -2.67, 45.06], [-6.61, 1.97, 43.28], [-0.64, 5.07, 43.28], [-8.1, 0.43, 42.91], [-8.1, -2.67, 41.2], [-8.1, 0.42, 40.85], [-8.1, -2.67, 38.68], [-8.1, 0.43, 38.33], [-8.1, -2.67, 36.62], [-0.64, 5.07, 36.25], [-6.61, 1.98, 36.25], [-8.1, 0.43, 34.44], [-0.64, 5.05, 32.61], [-6.61, 2.02, 32.69], [-8.11, -2.69, 32.31], [-8.18, 0.23, 30.56], [-7.95, -2.41, 30.28], [-5.12, 0.43, 59.85], [-5.11, 3.53, 59.51], [-5.11, 0.43, 57.81], [-6.6, -1.12, 57.44], [-3.62, -1.12, 57.44], [-5.12, 3.52, 55.65], [-6.61, -1.12, 53.86], [-3.62, -1.12, 53.86], [-5.12, 0.43, 53.5], [-5.12, 3.53, 51.79], [-5.12, 0.42, 51.43], [-5.12, 3.52, 49.27], [-5.12, 0.43, 48.92], [-5.11, 3.52, 47.2], [-3.62, -1.12, 46.84], [-6.61, -1.12, 46.84], [-5.12, 0.43, 45.06], [-3.62, -1.12, 43.28], [-6.61, -1.12, 43.28], [-5.12, 3.52, 42.91], [-5.12, 0.43, 41.2], [-5.12, 3.52, 40.85], [-5.12, 0.42, 38.68], [-5.12, 3.53, 38.33], [-5.11, 0.43, 36.62], [-6.61, -1.12, 36.25], [-3.62, -1.12, 36.25], [-5.12, 3.53, 34.44], [-6.6, -1.07, 32.7], [-3.62, -1.13, 32.59], [-5.13, 0.42, 32.3], [-5.22, 3.35, 30.53], [-5.0, 0.74, 30.28], [-2.13, 3.53, 59.85], [-2.13, 0.43, 59.51], [-2.13, 3.53, 57.81], [-3.62, 1.98, 57.44], [-0.64, 1.97, 57.44], [-2.14, 0.43, 55.65], [-3.62, 1.97, 53.86], [-0.64, 1.98, 53.86], [-2.13, 3.52, 53.5], [-2.13, 0.43, 51.79], [-2.13, 3.52, 51.43], [-2.13, 0.42, 49.27], [-2.13, 3.53, 48.92], [-2.13, 0.43, 47.2], [-0.64, 1.97, 46.84], [-3.62, 1.98, 46.84], [-2.13, 3.53, 45.06], [-0.64, 1.97, 43.28], [-3.62, 1.98, 43.28], [-2.13, 0.43, 42.91], [-2.13, 3.53, 41.2], [-2.13, 0.42, 40.85], [-2.13, 3.52, 38.68], [-2.13, 0.43, 38.33], [-2.13, 3.52, 36.62], [-3.62, 1.97, 36.25], [-0.64, 1.98, 36.25], [-2.13, 0.43, 34.45], [-3.62, 1.96, 32.76], [-0.63, 1.95, 32.75], [-2.15, 3.52, 32.29], [-2.23, 0.58, 30.55], [-2.0, 3.17, 30.28]], "relaxed_positions_A": [[-7.16, 2.07, 7.35], [-5.37, 1.04, 8.43], [-5.37, 1.03, 10.87], [-7.16, 2.07, 11.95], [-5.37, 1.03, 15.1], [-7.16, 2.07, 16.17], [-7.16, 2.07, 18.61], [-5.37, 1.03, 19.68], [-7.16, 2.07, 22.84], [-5.37, 1.03, 23.92], [-5.37, 1.02, 26.37], [-7.16, 2.05, 27.44], [-3.58, 2.07, 7.35], [-1.79, 1.04, 8.43], [-1.79, 1.03, 10.87], [-3.58, 2.07, 11.95], [-1.79, 1.03, 15.1], [-3.58, 2.07, 16.17], [-3.58, 2.07, 18.61], [-1.79, 1.03, 19.68], [-3.58, 2.07, 22.84], [-1.79, 1.04, 23.9], [-1.8, 1.04, 26.33], [-3.58, 2.06, 27.43], [-5.37, -1.03, 7.35], [-3.58, 4.13, 8.43], [-3.58, 4.13, 10.87], [-5.37, -1.03, 11.95], [-3.58, 4.13, 15.1], [-5.37, -1.03, 16.17], [-5.37, -1.03, 18.61], [-3.58, 4.13, 19.68], [-5.37, -1.03, 22.84], [-3.58, 4.13, 23.91], [-3.58, 4.12, 26.35], [-5.37, -1.06, 27.43], [-8.95, -1.03, 7.35], [-7.16, -2.06, 8.43], [-7.15, -2.07, 10.87], [-8.95, -1.03, 11.95], [-7.16, -2.07, 15.1], [-8.95, -1.03, 16.17], [-8.95, -1.03, 18.61], [-7.16, -2.07, 19.68], [-8.95, -1.03, 22.84], [-7.16, -2.07, 23.92], [-7.16, -2.08, 26.36], [-8.96, -1.03, 27.41], [-1.79, 5.17, 7.35], [-0.0, 4.13, 8.43], [-8.94, 1.03, 10.87], [-1.79, 5.16, 11.95], [0.0, 4.13, 15.1], [-1.79, 5.16, 16.17], [-1.79, 5.16, 18.61], [0.0, 4.13, 19.68], [-1.79, 5.16, 22.84], [-8.95, 1.04, 23.9], [-8.95, 1.03, 26.33], [-1.79, 5.18, 27.42], [-8.09, -2.66, 59.8], [-8.09, 0.44, 59.45], [-8.09, -2.66, 57.75], [-0.63, 5.09, 57.38], [-6.6, 1.99, 57.38], [-8.09, 0.44, 55.59], [-0.64, 5.09, 53.81], [-6.6, 1.99, 53.81], [-8.09, -2.66, 53.44], [-8.09, 0.44, 51.73], [-8.09, -2.66, 51.38], [-8.09, 0.44, 49.21], [-8.09, -2.66, 48.86], [-8.09, 0.44, 47.15], [-6.6, 1.99, 46.78], [-0.64, 5.09, 46.78], [-8.09, -2.66, 45.0], [-6.6, 1.99, 43.22], [-0.64, 5.09, 43.22], [-8.09, 0.44, 42.86], [-8.09, -2.66, 41.14], [-8.09, 0.43, 40.79], [-8.09, -2.66, 38.63], [-8.09, 0.44, 38.27], [-8.09, -2.66, 36.56], [-0.64, 5.09, 36.2], [-6.6, 1.99, 36.19], [-8.09, 0.44, 34.41], [-0.64, 5.06, 32.57], [-6.6, 2.02, 32.64], [-8.1, -2.68, 32.27], [-8.13, 0.27, 30.56], [-7.97, -2.41, 30.24], [-5.11, 0.44, 59.8], [-5.11, 3.54, 59.45], [-5.11, 0.44, 57.75], [-6.6, -1.11, 57.38], [-3.62, -1.11, 57.38], [-5.11, 3.54, 55.59], [-6.6, -1.11, 53.81], [-3.62, -1.11, 53.81], [-5.11, 0.44, 53.44], [-5.11, 3.54, 51.73], [-5.11, 0.43, 51.38], [-5.11, 3.54, 49.21], [-5.11, 0.44, 48.86], [-5.11, 3.54, 47.15], [-3.62, -1.11, 46.78], [-6.6, -1.11, 46.78], [-5.11, 0.44, 45.0], [-3.62, -1.11, 43.22], [-6.6, -1.11, 43.22], [-5.11, 3.54, 42.86], [-5.11, 0.44, 41.14], [-5.11, 3.53, 40.79], [-5.11, 0.44, 38.63], [-5.11, 3.54, 38.27], [-5.11, 0.44, 36.56], [-6.6, -1.11, 36.2], [-3.62, -1.11, 36.19], [-5.11, 3.54, 34.41], [-6.59, -1.07, 32.65], [-3.61, -1.12, 32.54], [-5.11, 0.43, 32.26], [-5.19, 3.38, 30.56], [-5.04, 0.73, 30.24], [-2.13, 3.54, 59.8], [-2.12, 0.44, 59.45], [-2.12, 3.54, 57.75], [-3.62, 1.99, 57.38], [-0.64, 1.99, 57.38], [-2.13, 0.44, 55.59], [-3.62, 1.99, 53.81], [-0.64, 1.99, 53.81], [-2.13, 3.54, 53.44], [-2.13, 0.44, 51.73], [-2.13, 3.53, 51.38], [-2.13, 0.44, 49.21], [-2.13, 3.54, 48.86], [-2.13, 0.44, 47.15], [-0.64, 1.99, 46.78], [-3.62, 1.99, 46.78], [-2.13, 3.54, 45.0], [-0.64, 1.99, 43.22], [-3.62, 1.99, 43.22], [-2.13, 0.44, 42.86], [-2.13, 3.54, 41.14], [-2.13, 0.43, 40.79], [-2.13, 3.54, 38.63], [-2.13, 0.44, 38.27], [-2.13, 3.54, 36.56], [-3.62, 1.99, 36.2], [-0.64, 1.99, 36.19], [-2.13, 0.44, 34.41], [-3.62, 1.98, 32.69], [-0.63, 1.96, 32.69], [-2.13, 3.54, 32.25], [-2.18, 0.59, 30.56], [-2.0, 3.2, 30.24]], "largest_force_eV_per_A": 0.078}, "run_times": ["structure search with the learned potential PET-MAD and D3 (159 atoms): 405 s on 16 vCPUs (AMD EPYC).", "r²SCAN+rVV10 potentials and edges of a bulk crystal in our DFT code, 2 runs (8 to 11 atoms): 5 to 12 s each on 16 vCPUs (AMD EPYC).", "HSE06 band edges of a bulk crystal in our DFT code, 2 runs (8 to 11 atoms): 5 to 8 s each on 16 vCPUs (AMD EPYC).", "r²SCAN+rVV10 relaxation of a slab in our DFT code, 3 runs (60 to 159 atoms): 32 to 1,352 s each on 16 vCPUs (AMD EPYC, Intel Xeon).", "r²SCAN+rVV10 single point of a slab in our DFT code, 3 runs (60 to 159 atoms): 21 to 444 s each on 16 vCPUs (AMD EPYC)."]}